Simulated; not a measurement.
{"series": "Domain walls in AlN, on its own relaxed lattice", "what_changes": "the wall", "about": "These values are gathered from the members' own records, and the series may have further members that aren't given here. A pair of members is compared in the methods that have both. The methods disagree on it if two put it in opposite orders, each by more than any stated margin, and it's otherwise too close to tell if one is within that margin. Signs are counted likewise. A percentage is null where the mean size is within the margin. Agreement between methods doesn't show that they're right.", "quantities": [{"quantity": "the wall's energy, in mJ/m²", "methods_and_checks": ["Plane-wave PAW DFT at 0 K in the DFT code. r²SCAN+rVV10, r²SCAN and PBEsol each have their own structures, and the LDA and HSE06 are single points on the first's, scaled to their own lattices. No directly measured wall energy was found to check these against."], "members": [{"member": "180° wall on (10-10), the zigzag inversion boundary IDB*", "r²SCAN+rVV10": 256.8, "r²SCAN": 244.6, "PBEsol": 252.2, "LDA": 265.9, "HSE06": 248.2}, {"member": "180° wall on (11-20), the armchair inversion boundary", "r²SCAN+rVV10": 299.0, "r²SCAN": 284.7, "PBEsol": 294.1, "LDA": 309.7, "HSE06": 289.5}, {"member": "180° wall on (21-30), an IDB* with a kink every 2½ cells, whose step moves those kinks", "r²SCAN+rVV10": 292.4, "r²SCAN": 278.4, "PBEsol": 287.6, "LDA": 302.9, "HSE06": 283.0}, {"member": "180° wall on (31-40), an IDB* with a kink every 3½ cells, whose step moves those kinks", "r²SCAN+rVV10": 285.8, "r²SCAN": 272.1, "PBEsol": 281.0, "LDA": 296.1, "HSE06": 276.5}], "agreement": {"margin": 2.0, "all methods": {"on_each_member's_sign": {"agree": 4, "disagree": 0}, "on_each_pair's_order": {"agree": 6, "disagree": 0}}, "r²SCAN against r²SCAN+rVV10": {"on_each_member's_sign": {"agree": 4, "disagree": 0}, "on_each_pair's_order": {"agree": 6, "disagree": 0}, "mean_difference": -13.6, "mean_absolute_difference_as_percent_of_the_mean_size": 4.8, "mean_absolute_difference_in_changes_between_members_as_percent_of_their_mean_size": 5.0}, "PBEsol against r²SCAN+rVV10": {"on_each_member's_sign": {"agree": 4, "disagree": 0}, "on_each_pair's_order": {"agree": 6, "disagree": 0}, "mean_difference": -4.77, "mean_absolute_difference_as_percent_of_the_mean_size": 1.7, "mean_absolute_difference_in_changes_between_members_as_percent_of_their_mean_size": 0.7}, "LDA against r²SCAN+rVV10": {"on_each_member's_sign": {"agree": 4, "disagree": 0}, "on_each_pair's_order": {"agree": 6, "disagree": 0}, "mean_difference": 10.1, "mean_absolute_difference_as_percent_of_the_mean_size": 3.6, "mean_absolute_difference_in_changes_between_members_as_percent_of_their_mean_size": 3.8}, "HSE06 against r²SCAN+rVV10": {"on_each_member's_sign": {"agree": 4, "disagree": 0}, "on_each_pair's_order": {"agree": 6, "disagree": 0}, "mean_difference": -9.2, "mean_absolute_difference_as_percent_of_the_mean_size": 3.2, "mean_absolute_difference_in_changes_between_members_as_percent_of_their_mean_size": 2.1}}}, {"quantity": "the barrier to one step of the whole wall, in mJ/m²", "methods_and_checks": ["Plane-wave PAW DFT at 0 K in the DFT code. r²SCAN+rVV10, r²SCAN and PBEsol each have their own structures, and the LDA and HSE06 are single points on the first's, scaled to their own lattices. These barriers are for a periodic cell, and none has been checked against a measurement. In AlN eight defects' effects on one changed by 100% of their mean size, on average, in a cell of twice the area."], "members": [{"member": "180° wall on (10-10), the zigzag inversion boundary IDB*", "r²SCAN+rVV10": 535.9, "r²SCAN": 535.1, "PBEsol": 491.5, "LDA": 517.9, "HSE06": 529.5}, {"member": "180° wall on (11-20), the armchair inversion boundary", "r²SCAN+rVV10": 305.3, "r²SCAN": 305.6, "PBEsol": 278.5, "LDA": 293.7, "HSE06": 301.6}, {"member": "180° wall on (21-30), an IDB* with a kink every 2½ cells, whose step moves those kinks", "r²SCAN+rVV10": 200.9, "r²SCAN": 201.0, "PBEsol": 183.2, "LDA": 193.3, "HSE06": 198.3}, {"member": "180° wall on (31-40), an IDB* with a kink every 3½ cells, whose step moves those kinks", "r²SCAN+rVV10": 147.5, "r²SCAN": 147.5, "PBEsol": 134.5, "LDA": 141.9, "HSE06": 145.5}], "agreement": {"margin": 2.0, "all methods": {"on_each_member's_sign": {"agree": 4, "disagree": 0}, "on_each_pair's_order": {"agree": 6, "disagree": 0}}, "r²SCAN against r²SCAN+rVV10": {"on_each_member's_sign": {"agree": 4, "disagree": 0}, "on_each_pair's_order": {"agree": 6, "disagree": 0}, "mean_difference": -0.1, "mean_absolute_difference_as_percent_of_the_mean_size": 0.1, "mean_absolute_difference_in_changes_between_members_as_percent_of_their_mean_size": 0.3}, "PBEsol against r²SCAN+rVV10": {"on_each_member's_sign": {"agree": 4, "disagree": 0}, "on_each_pair's_order": {"agree": 6, "disagree": 0}, "mean_difference": -25.5, "mean_absolute_difference_as_percent_of_the_mean_size": 8.6, "mean_absolute_difference_in_changes_between_members_as_percent_of_their_mean_size": 8.1}, "LDA against r²SCAN+rVV10": {"on_each_member's_sign": {"agree": 4, "disagree": 0}, "on_each_pair's_order": {"agree": 6, "disagree": 0}, "mean_difference": -10.7, "mean_absolute_difference_as_percent_of_the_mean_size": 3.6, "mean_absolute_difference_in_changes_between_members_as_percent_of_their_mean_size": 3.2}, "HSE06 against r²SCAN+rVV10": {"on_each_member's_sign": {"agree": 4, "disagree": 0}, "on_each_pair's_order": {"agree": 6, "disagree": 0}, "mean_difference": -3.67, "mean_absolute_difference_as_percent_of_the_mean_size": 1.2, "mean_absolute_difference_in_changes_between_members_as_percent_of_their_mean_size": 1.1}}}]}